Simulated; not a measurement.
{"property": "nucleation of a metal on a surface: a small cluster, flat against heaped", "metal": "Sn", "atoms": 3, "substrate": "monolayer h-BN", "series": ["Sn clusters on monolayer h-BN, by the number of atoms", "Clusters of 3 atoms on monolayer h-BN, by the metal", "Clusters of 3 Sn atoms, by the substrate"], "slab": "It's one free-standing layer. Its cell has 50 atoms.", "method": "Plane-wave PAW DFT, with a dipole correction, a 2×2 k-mesh and 0.03 eV of Gaussian smearing, from which the energies are extrapolated to none. r²SCAN+rVV10 (cutoff 510 eV) chose the structures. PBEsol (510 eV) and rev-vdW-DF2 (510 eV) relaxed those again wherever they give a value, with no wider search. Each of these has its own lattice constant. In the DFT code each final energy had a search for lower electronic states with collinear spins, which doesn't try every magnetic order. There is no spin–orbit, zero-point or thermal term, and no vibrations were calculated. The free atom is in each method's lowest state, which needn't be the real atom's.", "search": "The learned potentials PET-MAD-S v1.6.0 and PET-OMat-S v1.0.0 (with D3) and a third one relaxed 370 random, grown and altered starts, and any that split or came within 4.3 Å of its periodic image was dropped. r²SCAN+rVV10 at 450 eV on a 1×1 k-mesh shifted off Γ began to relax 17 of their low structures, and went on with 8, of which 4 had the full settings. A potential also chose some of the relaxations' steps, but every structure here ends on DFT's own forces (at most 0.06 eV/Å, or 0.08 in the other relaxed methods).", "definitions": "A cluster is heaped if an atom sits on top of others, or stands over 1.2 Å above one and clearly further from the slab, so an upright one counts. Any other is called flat, and can be tilted, puckered or even three-dimensional. Either may be a saddle. One under which a bond of the slab has parted counts apart, as reacted. Reactions, alloying and defects weren't searched for. But for their difference, the energies are of the lower of flat and heaped, and a positive binding is a gain.", "known_errors": "This method missed our own marks against measurements. In r²SCAN+rVV10, dimers' binding on metals had a median error of 47% (0.09 eV; always guessing the measured median gives 34%), too strong in 6 of 14, with the right sign in 10 of 11 changes over 0.1 eV. Lone atoms' binding, nearly all on metals, had a median error of 26% (0.53 eV; always guessing the measured median gives 15%), too strong in 21 of 26, with the right sign in 48 of 62 changes over 0.1 eV. Whether the flat cluster of six is the lower gave the observed wetting in 50 of 59 pairs, and wrongly said 'wets' in 9 and 'does not wet' in 0, while guessing that metals alone are wetted gets 50. No nitride, silica or passivated face was among these. A search of twice the effort from another seed, on 25 random pairs of this sort, ended over 0.1 eV lower for 8 of 129 structures and as much higher for 1 (by at most 1.2 eV, or 11% of that one's binding against free atoms). It found 6 forms that the first hadn't, and missed 3. With a denser mesh (and a metal one layer thicker) or a wider sheet, the binding per atom of 12 clusters of four against free atoms moved by at most 0.09 eV (2%). Heaped less flat moved by at most 0.11 eV (10% of its mean size), but for one case whose new search missed the lowest heap, by 2.0 eV.", "doubts": ["Some of these results are doubtful; see the notes after them."], "energies_eV": {"heaped less flat, for the whole cluster (positive if flat is lower)": {"r²SCAN+rVV10": 0.1, "PBEsol": 0.03, "rev-vdW-DF2": 0.1}, "binding per atom, against lone adatoms": {"r²SCAN+rVV10": 1.49, "PBEsol": 1.61, "rev-vdW-DF2": 1.52}, "binding of the last atom, against a lone adatom": {"r²SCAN+rVV10": 2.62, "PBEsol": 2.81, "rev-vdW-DF2": 2.58}, "binding per atom, against free atoms": {"r²SCAN+rVV10": 2.04, "PBEsol": 2.1, "rev-vdW-DF2": 2.04}}, "agreement_on_the_sign": {"heaped less flat, for the whole cluster (positive if flat is lower)": "too close to tell, as a value is within 0.05 eV of zero", "binding per atom, against lone adatoms": "all 3 methods agree"}, "structures_in_r²SCAN+rVV10": {"surface_cell_ang": [[12.5, 0.0], [6.25, 10.82]], "flat": {"shape": "planar", "raised_atoms": 0, "distances_between_neighbours_ang": [2.83, 2.83, 2.83], "each_atom's_nearest_in_the_slab_ang": ["N 3.61", "N 3.70", "N 3.61"], "heights_over_the_clean_slab's_highest_atom_but_H_ang": [3.54, 3.63, 3.54], "largest_move_of_a_slab_atom_but_H_ang": 0.06, "bader_charge_e": 0.07, "atoms'_Hirshfeld_moments_muB": [0.6, 0.6, 0.6], "moment_of_the_cell_muB": 2.0, "highest_filled_and_lowest_empty_level_on_the_mesh_from_the_vacuum_eV": [-5.11, -4.04], "binding_within_the_cluster_lifted_off_and_frozen_eV": 5.64, "binding_of_that_frozen_cluster_to_the_slab_eV": 0.47, "distance_to_its_periodic_image_ang": 9.7, "atoms_from_its_middle_ang": ["Sn -1.44 0.78 -0.03", "Sn 1.39 0.86 0.06", "Sn 0.05 -1.64 -0.03"], "nearest_slab_atoms_ang": ["N -1.24 0.72 -3.63", "N 0.01 -1.44 -3.63", "N 1.26 0.72 -3.63", "B -2.49 0.00 -3.60", "B 1.26 -2.16 -3.60", "B -1.24 -2.16 -3.60", "B -1.24 2.17 -3.60", "B 1.26 2.17 -3.60", "B 2.51 0.00 -3.60", "B 0.01 0.00 -3.64"]}, "heaped": {"shape": "planar", "raised_atoms": 1, "distances_between_neighbours_ang": [2.83, 2.83, 2.85], "each_atom's_nearest_in_the_slab_ang": ["B 5.94", "N 3.58", "B 3.58"], "heights_over_the_clean_slab's_highest_atom_but_H_ang": [5.87, 3.5, 3.51], "largest_move_of_a_slab_atom_but_H_ang": 0.05, "bader_charge_e": 0.05, "atoms'_Hirshfeld_moments_muB": [0.7, 0.6, 0.6], "moment_of_the_cell_muB": 2.0, "highest_filled_and_lowest_empty_level_on_the_mesh_from_the_vacuum_eV": [-5.07, -3.95], "binding_within_the_cluster_lifted_off_and_frozen_eV": 5.64, "binding_of_that_frozen_cluster_to_the_slab_eV": 0.37, "distance_to_its_periodic_image_ang": 10.1, "atoms_from_its_middle_ang": ["Sn 0.18 -0.36 1.58", "Sn -1.35 -0.48 -0.79", "Sn 1.17 0.84 -0.79"], "nearest_slab_atoms_ang": ["N -0.92 -0.28 -4.34", "B 1.58 1.16 -4.32", "B -2.17 -1.01 -4.32", "N 1.58 -0.28 -4.33", "N 0.33 1.88 -4.33", "B -0.92 1.16 -4.33", "B 0.33 -1.01 -4.33", "N 2.83 1.88 -4.32"]}}, "lone_adatom": {"binding_against_the_free_atom_eV": {"r²SCAN+rVV10": 0.55, "PBEsol": 0.49, "rev-vdW-DF2": 0.52}, "in_r²SCAN+rVV10": {"each_atom's_nearest_in_the_slab_ang": ["N 2.64"], "heights_over_the_clean_slab's_highest_atom_but_H_ang": [2.83], "largest_move_of_a_slab_atom_but_H_ang": 0.19, "bader_charge_e": 0.03, "atoms'_Hirshfeld_moments_muB": [1.7], "moment_of_the_cell_muB": 2.0, "highest_filled_and_lowest_empty_level_on_the_mesh_from_the_vacuum_eV": [-4.13, -2.49]}}, "free_atom's_unpaired_electrons": {"r²SCAN+rVV10": 2.0, "PBEsol": 2.0, "rev-vdW-DF2": 2.0, "HSE06+D3(BJ)": 2.0}, "clean_slab_in_r²SCAN+rVV10": {"band_edges_from_the_vacuum_on_a_3x3_mesh_through_Gamma_eV": [-6.04, -0.84]}, "other_runs": "Those of the lone adatom, the clean slab and the other references are in this pair's record of two atoms, and each smaller cluster's in its own.", "notes_on_the_results": {"doubts": ["The program questioned the state or energy of the free atom in PBEsol (fractionally_occupied_shell) and the free atom in rev-vdW-DF2 (fractionally_occupied_shell)."]}, "run_times": ["relaxations with a learned potential, and not DFT, 4 runs (53 atoms): 1 to 5 s each on one shared H100.", "search for a cluster's structures on the learned potential PET-MAD-S v1.6.0 (53 atoms): 310 s on 8 vCPUs (AMD EPYC).", "search for a cluster's structures on the learned potential PET-OMat-S v1.0.0 (53 atoms): 247 s on 8 vCPUs (AMD EPYC).", "r²SCAN+rVV10 points of a first look at a cluster, in the DFT code, 10 runs (53 atoms): 44 to 179 s each on 8 vCPUs (AMD EPYC, AMD EPYC 9755, Intel Xeon).", "r²SCAN+rVV10 points of a first look at a cluster (first steps chosen on PET-MAD-S v1.6.0, corrected to them), in the DFT code, 4 runs (53 atoms): 113 to 217 s each on 8 vCPUs (AMD EPYC, Intel Xeon).", "r²SCAN+rVV10 points of a first look at a cluster (first steps chosen on PET-OMat-S v1.0.0, corrected to them), in the DFT code, 3 runs (53 atoms): 51 to 90 s each on 8 vCPUs (AMD EPYC, AMD EPYC 9755).", "r²SCAN+rVV10 points that relax a cluster, in the DFT code, 7 runs (53 atoms): 55 to 870 s each on 8 vCPUs (AMD EPYC, AMD EPYC 9755, Intel Xeon).", "r²SCAN+rVV10 points that relax a cluster (first steps chosen on PET-OMat-S v1.0.0, corrected to them), in the DFT code (53 atoms): 55 s on 8 vCPUs (AMD EPYC 9755).", "r²SCAN+rVV10 points that relax a cluster, with the search for lower states (first steps chosen on PET-OMat-S v1.0.0, corrected to them), in the DFT code (53 atoms): 461 s on 16 vCPUs (AMD EPYC 9755).", "r²SCAN+rVV10 points that relax a cluster, with the search for lower states, in the DFT code, 4 runs (53 atoms): 401 to 1,096 s each on 16 vCPUs (AMD EPYC 9755, Intel Xeon, Intel Xeon 6975P-C).", "PBEsol points that relax a cluster, with the search for lower states, in the DFT code, 2 runs (53 atoms): 71 to 133 s each on 16 vCPUs (AMD EPYC, Intel Xeon 6975P-C).", "rev-vdW-DF2 points that relax a cluster, with the search for lower states, in the DFT code, 2 runs (53 atoms): 190 to 637 s each on 16 vCPUs (AMD EPYC, Intel Xeon).", "r²SCAN+rVV10 single points of a cluster lifted off its slab, with the search for lower states, in the DFT code, 2 runs (3 atoms): 104 to 114 s each on 8 vCPUs (AMD EPYC, AMD EPYC 9755)."]}